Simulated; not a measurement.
{"title": "Diffusion of N through Ru, as an interstitial", "series": ["Light impurities in Ru, between the sites", "N in elemental metals, between the sites"], "method": "Plane-wave PAW DFT in VASP 6.6.1, in a neutral periodic cell of the ideal crystal, of fixed size, with no spin–orbit coupling. The supercells have no spin, though PBEsol tested the guest's main structures for a moment. The learned potentials PET-OMat-S 1.0 and PET-MAD-S 1.6 proposed structures and shaped the optimiser's steps, and give none of the values. r²SCAN relaxed them with quicker settings: a coarse 3×3×2 k-mesh, a smearing of 0.2 eV, a cutoff of 400 eV, and softer PAW datasets, some with fewer semicore shells. Those also gave the guest's force constants, by central differences with the host held still. Its final energies are single points at 500 eV, with the recommended or harder datasets, on a 6×6×5 mesh in the coarse mesh's density (Harris's energy), extrapolated from a smearing of 0.1 eV to none. For those each structure was given any symmetry that it had within 0.1 Å, and stretched to those datasets' lattice, which was relaxed at 800 eV. r²SCAN+rVV10, PBEsol and RPBE gave single points at those structures on the coarse mesh, stretched to each one's own lattice (for r²SCAN+rVV10 only to first order, by the pressure), and take r²SCAN's correction for the mesh and its force constants. Each relaxed its own gases and elements.", "search": "Between them the potentials found 4 forms and tried 68 paths. r²SCAN's runs on those that could matter numbered 6 for single points, 2 for relaxations and 2 for searches for saddles. Each new saddle that converged was followed down to its ends. Twenty random cases were searched again, harder and from another seed but with the same potentials. They gave no path that was over 0.02 eV (1%) lower. The guest may push out a host atom that stays near, but the crystal has no other defect. In a real film, grain boundaries are often much faster than the lattice.", "definitions": "A migration barrier is the highest saddle of the lowest path found on which the guest can travel without end in those directions, over its lowest form. Directions are on the conventional cell's three axes. The diffusivity is a lone interstitial's, from harmonic transition-state theory for each hop found, summed over the crystal's network of them. It counts only the guest's own vibrations, and leaves out the host's, tunnelling, recrossing, expansion, melting and changes of phase. The theory fails where a barrier is under a few kT, and an error of 0.1 eV is 0.75 decades at 400 °C. The activation energy and D₀ are those of the tangent to ln D against 1/kT. The permeability is the interstitials' steady flux times a film's thickness, with 1 bar of each named gas on one side and no guest on the other. It assumes a dilute solution, surfaces in equilibrium with the gases, and that no compound of the guest forms, so under a reactive gas it's only a coefficient, to be scaled down to the guest's real activity. A relaxation volume is the defect's swelling of the crystal at a fixed shape: the rise in the cell's pressure times its volume, over the bulk modulus for an even scaling of the perfect crystal. A free crystal's can differ much where the crystal is anisotropic or its atoms shift under pressure, and a small one even in sign. The strain energy is roughly what the even swelling would release, and hasn't been taken off.", "known_errors": "The main method was set against measurements of B, C, N or O in metals, few of which are the metals of chips: 17 activation energies were off by 11% on average (0.16 eV, at worst 0.59, and 8 too high), and their changes between hosts by 43%, with the right sign in 26 of the 27 large ones; 14 diffusivities were off by 1.3 decades on average (at worst 2.8, and 2 too high). That missed our marks for the diffusivities. Any other quantity here is unchecked. In tests, a still finer mesh moved barriers by up to 0.04 eV (3%) in eight cases, harder datasets at 600 eV by up to 0.01 eV (1%) in six, and a self-consistent density by as much in five. The fine mesh's own correction can be 0.2 eV (about 10%), so the path that the coarse one chose may not be quite the lowest. The cell's size wasn't tested. Relaxation volumes come from the coarse mesh, and were up to 12% off for five interstitials, and probably about 20% for copper's vacancy, though one doubtful test gave 50%. A hop that seemed to lie well under the highest had only one single point, which can miss its top.", "host": {"name": "Ru", "structure": "hexagonal close-packed", "space_group": "P6_3/mmc (194)", "r²SCAN lattice constants, Å": [2.708, 2.708, 4.268], "r²SCAN bulk modulus, under a uniform stretch with no relaxation, GPa": 339, "supercell": "96 sites, about 11 Å or more from their images"}, "traps": "In r²SCAN, a vacancy binds this guest by 1.23 eV. Such traps lower the effective diffusivity, but not the steady permeation by interstitials.", "values": {"migration barrier along [0 0 1], eV": {"static": {"r²SCAN": 1.01, "r²SCAN+rVV10": 1.04, "PBEsol": 1.08, "RPBE": 0.9}, "with zero-point energies": {"r²SCAN": 1.01, "r²SCAN+rVV10": 1.04, "PBEsol": 1.09, "RPBE": 0.9}}, "migration barrier in all three dimensions, eV": {"static": {"r²SCAN": 1.21, "r²SCAN+rVV10": 1.24, "PBEsol": 1.29, "RPBE": 1.11}, "with zero-point energies": {"r²SCAN": 1.21, "r²SCAN+rVV10": 1.24, "PBEsol": 1.29, "RPBE": 1.11}}, "agreement": "r²SCAN, r²SCAN+rVV10, PBEsol and RPBE put the lowest static barrier from 0.90 to 1.08 eV, a spread of 18% of r²SCAN's value.", "diffusivity in the fastest direction": {"direction, in r²SCAN at 400 °C": "along [0 0 1]", "log₁₀ D, with D in m²/s": {"100 °C": {"r²SCAN": -20.3, "r²SCAN+rVV10": -20.7, "PBEsol": -21.3, "RPBE": -18.8}, "400 °C": {"r²SCAN": -14.2, "r²SCAN+rVV10": -14.4, "PBEsol": -14.7, "RPBE": -13.3}, "800 °C": {"r²SCAN": -11.3, "r²SCAN+rVV10": -11.5, "PBEsol": -11.7, "RPBE": -10.8}}, "activation energy at 400 °C, eV": {"r²SCAN": 1.02, "r²SCAN+rVV10": 1.05, "PBEsol": 1.09, "RPBE": 0.91}, "log₁₀ D₀ at 400 °C, with D₀ in m²/s": {"r²SCAN": -6.5, "r²SCAN+rVV10": -6.5, "PBEsol": -6.5, "RPBE": -6.5}}, "diffusivity in the slowest direction": {"direction, in r²SCAN at 400 °C": "within the (0 0 1) plane", "log₁₀ D, with D in m²/s": {"100 °C": {"r²SCAN": -22.7, "r²SCAN+rVV10": -23.2, "PBEsol": -23.8, "RPBE": -21.4}, "400 °C": {"r²SCAN": -15.4, "r²SCAN+rVV10": -15.6, "PBEsol": -16.0, "RPBE": -14.7}, "800 °C": {"r²SCAN": -12.0, "r²SCAN+rVV10": -12.2, "PBEsol": -12.4, "RPBE": -11.5}}, "activation energy at 400 °C, eV": {"r²SCAN": 1.21, "r²SCAN+rVV10": 1.25, "PBEsol": 1.29, "RPBE": 1.12}, "log₁₀ D₀ at 400 °C, with D₀ in m²/s": {"r²SCAN": -6.3, "r²SCAN+rVV10": -6.3, "PBEsol": -6.3, "RPBE": -6.3}}, "log₁₀ of the permeability in the fastest direction, in atoms m⁻¹ s⁻¹": {"under N₂": {"100 °C": {"r²SCAN": -20.6, "r²SCAN+rVV10": -19.6, "PBEsol": -18.3, "RPBE": -23.0}, "400 °C": {"r²SCAN": -3.4, "r²SCAN+rVV10": -2.9, "PBEsol": -2.2, "RPBE": -4.8}, "800 °C": {"r²SCAN": 4.6, "r²SCAN+rVV10": 4.9, "PBEsol": 5.4, "RPBE": 3.7}}, "under NH₃ and H₂": {"100 °C": {"r²SCAN": -23.8, "r²SCAN+rVV10": -23.0, "PBEsol": -24.8, "RPBE": -24.1}, "400 °C": {"r²SCAN": -2.7, "r²SCAN+rVV10": -2.2, "PBEsol": -3.2, "RPBE": -2.8}, "800 °C": {"r²SCAN": 7.3, "r²SCAN+rVV10": 7.6, "PBEsol": 7.0, "RPBE": 7.2}}}}, "the lowest form, in r²SCAN": {"form": "The guest lies 1.89 Å from the nearest site, which is one of Ru.", "guest's nearest atoms' distances, Å": {"Ru": [2.01, 2.01, 2.01, 2.01, 2.01, 2.01]}, "guest's Bader charge, e": -1.09, "guest's Bader volume, Å³": 6.9, "quanta of the guest's vibrations, meV": [52, 68, 68], "relaxation volume, Å³": 8.1, "strain energy of the fixed cell, eV": 0.05, "atoms around the guest (x y z from it, Å)": "Ru 0.00 1.68 -1.10; Ru -1.46 -0.84 -1.10; Ru 1.46 -0.84 -1.10; Ru -1.46 0.84 1.10; Ru 1.46 0.84 1.10; Ru 0.00 -1.68 1.10; Ru -2.74 1.58 -1.09; Ru 2.74 1.58 -1.09; Ru 0.00 -3.17 -1.09; Ru 0.00 3.17 1.09; Ru 2.74 -1.58 1.09; Ru -2.74 -1.58 1.09"}, "the highest saddle for travel along [0 0 1], in r²SCAN": {"on a hop in which": "the guest moves 2.13 Å", "form": "The guest lies 1.56 Å from the nearest site, which is one of Ru.", "guest's nearest atoms' distances, Å": {"Ru": [1.82, 1.82, 1.82]}, "guest's Bader charge, e": -0.93, "guest's Bader volume, Å³": 7.3, "quanta of the guest's vibrations across the path, meV": [100, 100], "relaxation volume, Å³": 9.9, "strain energy of the fixed cell, eV": 0.08, "atoms around the guest (x y z from it, Å)": "Ru -1.58 0.91 0.00; Ru 1.58 0.91 0.00; Ru 0.00 -1.82 0.00; Ru 0.00 1.59 -2.14; Ru -1.38 -0.80 -2.14; Ru 1.38 -0.80 -2.14; Ru 0.00 1.59 2.14; Ru -1.38 -0.80 2.14; Ru 1.38 -0.80 2.14; Ru 0.00 3.17 0.00; Ru 2.75 -1.59 0.00; Ru -2.75 -1.59 0.00"}, "the highest saddle for travel in all three dimensions, in r²SCAN": {"on a hop in which": "the guest moves 1.62 Å", "form": "The guest lies 1.55 Å from the nearest site, which is one of Ru.", "guest's nearest atoms' distances, Å": {"Ru": [1.84, 1.84, 1.84]}, "guest's Bader charge, e": -0.99, "guest's Bader volume, Å³": 7.3, "quanta of the guest's vibrations across the path, meV": [92, 96], "relaxation volume, Å³": 10.1, "strain energy of the fixed cell, eV": 0.08, "atoms around the guest (x y z from it, Å)": "Ru 0.00 0.86 -1.62; Ru 1.57 -0.07 0.96; Ru -1.57 -0.07 0.96; Ru 0.00 2.33 0.79; Ru 1.38 -1.53 -1.36; Ru -1.38 -1.53 -1.36; Ru 0.00 -2.34 0.82; Ru 0.00 0.77 2.96; Ru 2.73 0.81 -1.35; Ru -2.73 0.81 -1.35"}, "path": {"about": "These hops can be repeated without end, with any steps between forms that differ by under 0.35 Å, which are taken to have no barrier and aren't listed. Energies here are r²SCAN's with the quicker settings, which can be 0.1 eV or more off, over form A, which is the lowest. A form with no energy wasn't fully relaxed in DFT, and its shape may be a learned potential's.", "forms": {"A": {"energy, eV": 0.0, "form": "The guest lies 1.89 Å from the nearest site, which is one of Ru.", "guest's nearest atoms' distances, Å": {"Ru": [2.01, 2.01, 2.01, 2.01, 2.01, 2.01]}}}, "hops": [{"from": "A", "to": "A", "in which": "the guest moves 2.13 Å", "top, eV": 1.01}]}, "run_times": ["a perfect crystal, relaxed in r²SCAN in VASP, 3 runs (2 atoms): 57 to 216 s each on 32 vCPUs (AMD EPYC, Intel Xeon).", "a perfect crystal, relaxed in PBEsol in VASP, 2 runs (2 atoms): 61 to 92 s each on 32 vCPUs (AMD EPYC).", "a perfect crystal, relaxed in RPBE in VASP, 2 runs (2 atoms): 104 to 131 s each on 32 vCPUs (AMD EPYC).", "a perfect crystal, relaxed in r²SCAN+rVV10 in VASP, 2 runs (2 atoms): 146 to 169 s each on 32 vCPUs (AMD EPYC, Intel Xeon).", "a reference gas, relaxed in r²SCAN in VASP, with its vibrations, 3 runs (2 to 4 atoms): 197 to 542 s each on 16 vCPUs (AMD EPYC).", "a reference gas, relaxed in PBEsol in VASP, with its vibrations, 3 runs (2 to 4 atoms): 131 to 211 s each on 16 vCPUs (AMD EPYC).", "a reference gas, relaxed in RPBE in VASP, with its vibrations, 3 runs (2 to 4 atoms): 90 to 210 s each on 16 vCPUs (AMD EPYC).", "a reference gas, relaxed in r²SCAN+rVV10 in VASP, with its vibrations, 3 runs (2 to 4 atoms): 550 to 1,448 s each on 16 vCPUs (AMD EPYC).", "single points in r²SCAN and r²SCAN+rVV10 in VASP, with Bader charges by critic2, and r²SCAN's levels on the fine mesh, 4 runs (96 to 97 atoms): 4,371 to 9,302 s each on 32 vCPUs (AMD EPYC).", "a PBEsol single point in VASP, on the coarse mesh, 4 runs (96 to 97 atoms): 1,315 to 2,392 s each on 16 vCPUs (AMD EPYC, Intel Xeon).", "a RPBE single point in VASP, on the coarse mesh, 4 runs (96 to 97 atoms): 2,048 to 3,212 s each on 16 vCPUs (AMD EPYC).", "a search for forms and paths with the learned potential PET-OMat-S 1.0, which only proposes structures (97 atoms): 453 s on 8 vCPUs (Intel Xeon).", "a search for forms and paths with the learned potential PET-MAD-S 1.6, which only proposes structures (97 atoms): 1,003 s on 8 vCPUs (AMD EPYC).", "the choice of the next runs, with any further paths from the learned potential PET-OMat-S 1.0, 3 runs: 2 s each on 4 vCPUs (AMD EPYC, Intel Xeon).", "a r²SCAN single point in VASP, to screen a proposed structure, 6 runs (97 atoms): 823 to 1,285 s each on 16 vCPUs (AMD EPYC, Intel Xeon).", "a r²SCAN relaxation in VASP, with the guest's force constants, 2 runs (97 atoms): 2,474 to 2,882 s each on 32 vCPUs (AMD EPYC, Intel Xeon).", "a r²SCAN search for a saddle in VASP, with the guest's force constants and a descent to its ends, 2 runs (97 atoms): 6,161 to 8,444 s each on 32 vCPUs (AMD EPYC).", "PBEsol single points in VASP, with and without spin, 2 runs (97 atoms): 2,801 to 4,228 s each on 16 vCPUs (AMD EPYC, Intel Xeon)."]}